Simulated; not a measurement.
{"series": "Thermal ALD on tetragonal MoSi₂(112) with SiH4", "what_changes": "the metal's precursor", "about": "These values are gathered from the members' own records, and the series may have further members that aren't given here. A pair of members is compared in the methods that have both. The methods disagree on it if two put it in opposite orders, each by more than any stated margin, and it's otherwise too close to tell if one is within that margin. Signs are counted likewise. A percentage is null where the mean size is within the margin. Agreement between methods doesn't show that they're right.", "quantities": [{"quantity": "the lowest temperature at which the film grows, limited or not, in K", "methods_and_checks": ["Our own mean-field simulations of thermal ALD on one face of the film, every 25 °C from 50 to 650 °C, with rate constants from plane-wave DFT: rev-vdW-DF2's structures and vibrations, and each functional's single points. The model has only the film's own surface and buries free carbon only where a quantity says so, so it can miss the decomposition that ends a real window. It assumes that by-products never return, so that an uphill cycle can run, that a dose of Si or B limits itself, and that just one layer of a compound film can react in a cycle, and mixes freely. It also assumes that H and a co-reactant's own species don't crowd the precursor's, though in DFT's layers they do. Many windows rest on that, so a note gives rev-vdW-DF2's value with shared crowding where it differs. Each cycle has its own list of steps, whose choice can change a carbon-bearing precursor's growth hundreds of times, and decide whether there is any. A full layer can jam, since a step's products need their whole size in it, which can give a false lack of growth. Growth can be very sensitive to those sizes: making one residue 7% smaller cut one cycle's a hundredfold, and giving fragments that differ only in H their own sizes, in place of one, moved some onsets by over 200 K, in several functionals alike. Growth counts as the film's where it's near its composition, the precursor doesn't go on depositing with its residues, and no one foreign solid stays favoured, with over one atom a nm² of its foreign elements on the face, through all the doses (in unlimited growth, the precursor's) of the last cycle, or of most of the last ones where they swing. One usually is after some dose, so a real film may be impure. Growth doesn't count as self-limited where a longer dose of the precursor, or of a co-reactant with Al or Zn, was found to raise the deposit steeply, to several layers. All four functionals put every checked deposition from a halide, a carbonyl or RuO4 too far uphill, by about half of its enthalpy's mean size, so a lack of growth, or etching, may be false even where they agree. This model missed our pass mark against published processes (70% of each outcome right, and temperatures within 50 K, better than guessing their median and 75% in order). So did an earlier version, whose cases guided its changes. It ran at its own doses, on flat faces, and is fitted to no case, but wasn't built blind to any. Growth counted, self-limited or not, at any temperature that the paper tried, unless one foreign solid stayed favoured. The figures are rev-vdW-DF2's. Its new cases are too few for a pass. Of 6 processes that grew the metal, it grew it in 3, but all of those are just old cases with one more dose. In 6 that grew an oxide or a nitride, it grew no metal, but nothing else either. For 7 precursors, its temperatures of decomposition were a mean 219 K from the published ones (42% of the absolute temperature; +162 K with its sign), or 120 K (23%; +40 K) if their carbon can become graphite, against 85 K for guessing their median. Many of the published ones are only upper bounds, and one is disputed. On the old cases, which are no test of the changes, it grew the metal in 19 of the 24 that did (RPBE in 4, and rev-vdW-DF2 in 2 if every adsorbate crowds every other), and wrongly in 3 of the 11 that didn't. It was off by 78 K (16%; +58 K) in 18 lowest reported temperatures of growth, against 47 K for guessing, and by 267 K (50%; +255 K) in 8 of decomposition, or 126 K (24%; +37 K) with graphite, against 86 K. Temperatures outside 50 to 650 °C count as those ends, and without graphite 9 of the 15 precursors didn't decompose below 650 °C. Most of the processes that grew the metal burn the ligands of Ru, Rh or Ir, and none confirms the model's growth from a chloride, or of a silicide or an aluminide. The model also missed our pass mark on published processes for Co, Cu, Ni, Pt, W and four nitrides, with no silicide or aluminide among them. They were listed beforehand, but the model was then changed after runs on closely related cycles, and a few weren't calculated. In rev-vdW-DF2 it grew the metal in 13 of 15 that did (7 if every adsorbate crowds every other, and 4 in RPBE), though two of those were only a Cu precursor's own decomposition. The count stayed at 13 until more of nitrogen's steps were added, which made it 14, but that came after these results had been seen, so the gain is no test. It grew the metal in just 2 of 12 more that had been set aside as poorer tests. It grew a conducting nitride in 2 of 10 that did, and only from 450 °C. Of 28 that gave an oxide, another nitride or nothing, it wrongly grew the conductor in 11 (4 with that crowding), and nothing in 14. With O₂ or O₃ as the only co-reactant, all 12 processes of Co, Cu, Ni and W really gave oxides, but it gave the metal in 7. It was off by a mean 122 K (23% of the absolute temperature; +89 K with its sign) in 11 lowest reported temperatures of growth, most of all on the nitrides, against 79 K for guessing their median. In 11 temperatures of decomposition, many only bounds and none on Cu or Ni, it was off by 264 K (51%; +264 K), or 135 K (26%; +84 K) with graphite, against 66 K. Those figures count as 650 °C the 2 that didn't grow below that, and the 7 that didn't decompose (1 with graphite)."], "members": [{"member": "Mo((CH3)3CN)2(N(CH3)2)2", "note": "None up to 923 K in rev-vdW-DF2, r²SCAN+rVV10, optB88-vdW and RPBE. Any metal from the precursor by itself grows at this compound face's rates, though it would soon cover the face, so such growth may be false. The precursor's carbon has no sink in the model's main runs, so any that stays shuts the face, and limits the growth by assumption. A lack of deposition by the precursor alone, or a window's upper end, is therefore no sign that it's stable. In the other limit, if its carbon can also become graphite with no barrier, which may be too easy, the precursor alone first goes on depositing at 500 °C in rev-vdW-DF2. Near or below the simulated amounts of N* and Si*, DFT's layers rebuild the face or react, so their saturation is unsure, and a real face may go on reacting."}, {"member": "Mo(C6H6)2", "note": "None up to 923 K in RPBE. With shared crowding, none. The cycles already deposit from 573 K in rev-vdW-DF2 (solid SiC), 623 K in r²SCAN+rVV10 (solid SiC) and 573 K in optB88-vdW (solid SiC), and only the favouring of that solid keeps this from counting. How much of it would form wasn't calculated. At 400 °C rev-vdW-DF2 favours solid C after Mo(C6H6)2, by 0.57 eV an atom. The model keeps such atoms on top, for another dose to remove, so a real film may be less pure, or that solid. Any metal from the precursor by itself grows at this compound face's rates, though it would soon cover the face, so such growth may be false. The precursor's carbon has no sink in the model's main runs, so any that stays shuts the face, and limits the growth by assumption. A lack of deposition by the precursor alone, or a window's upper end, is therefore no sign that it's stable. In the other limit, if its carbon can also become graphite with no barrier, which may be too easy, the precursor alone still stops up to 650 °C in rev-vdW-DF2. Other residues, or fragments that don't reach bare C, can still shut the face, so that is no sign of stability either. Near or below the simulated amounts of Si*, DFT's layers rebuild the face or react, so their saturation is unsure, and a real face may go on reacting.", "rev-vdW-DF2": 648.0, "r²SCAN+rVV10": 698.0, "optB88-vdW": 648.0}, {"member": "Mo(CO)6", "note": "None up to 923 K in rev-vdW-DF2, r²SCAN+rVV10, optB88-vdW and RPBE. The precursor's carbon has no sink in the model's main runs, so any that stays shuts the face, and limits the growth by assumption. A lack of deposition by the precursor alone, or a window's upper end, is therefore no sign that it's stable. In the other limit, if its carbon can also become graphite with no barrier, which may be too easy, the precursor alone still stops up to 650 °C in rev-vdW-DF2. Other residues, or fragments that don't reach bare C, can still shut the face, so that is no sign of stability either. Near or below the simulated amounts of Si*, DFT's layers rebuild the face or react, so their saturation is unsure, and a real face may go on reacting."}, {"member": "Mo(N(CH3)2)4", "note": "None up to 923 K in rev-vdW-DF2, optB88-vdW and RPBE. The cycles already deposit from 473 K in rev-vdW-DF2 (solid Si3N4), and only the favouring of that solid keeps this from counting. How much of it would form wasn't calculated. Any metal from the precursor by itself grows at this compound face's rates, though it would soon cover the face, so such growth may be false. The precursor's carbon has no sink in the model's main runs, so any that stays shuts the face, and limits the growth by assumption. A lack of deposition by the precursor alone, or a window's upper end, is therefore no sign that it's stable.", "r²SCAN+rVV10": 473.0}, {"member": "Mo(PF3)6", "note": "None up to 923 K in rev-vdW-DF2, r²SCAN+rVV10, optB88-vdW and RPBE. Near or below the simulated amounts of Si*, DFT's layers rebuild the face or react, so their saturation is unsure, and a real face may go on reacting."}, {"member": "MoBr4", "note": "None up to 923 K in RPBE. With shared crowding, 748 K. At 350 °C rev-vdW-DF2 favours solid MoBr2 after MoBr4, by 0.09 eV an atom. The model keeps such atoms on top, for another dose to remove, so a real film may be less pure, or that solid. Any metal from the precursor by itself grows at this compound face's rates, though it would soon cover the face, so such growth may be false. MoBr3 leaves as fast as its vapour pressure in the model allows at 400 °C in r²SCAN+rVV10. That rate is an upper bound, and the pressure can be several powers of ten off, so any etching, onset or end of growth there is unsure. In rev-vdW-DF2 at 300 to 400 °C a dose converts or removes nearly all of the main solid in the one layer within reach, so with a deeper reach it might go on. Near or below the simulated amounts of Si*, DFT's layers rebuild the face or react, so their saturation is unsure, and a real face may go on reacting.", "rev-vdW-DF2": 573.0, "r²SCAN+rVV10": 598.0, "optB88-vdW": 598.0}, {"member": "MoCl4", "note": "With shared crowding, 798 K. At 375 °C rev-vdW-DF2 favours solid MoCl2 after MoCl4, by 0.07 eV an atom. The model keeps such atoms on top, for another dose to remove, so a real film may be less pure, or that solid. In rev-vdW-DF2 at 300 to 400 °C a dose converts or removes nearly all of the main solid in the one layer within reach, so with a deeper reach it might go on. Near or below the simulated amounts of Si*, DFT's layers rebuild the face or react, so their saturation is unsure, and a real face may go on reacting.", "rev-vdW-DF2": 598.0, "r²SCAN+rVV10": 648.0, "optB88-vdW": 623.0, "RPBE": 923.0}, {"member": "MoCl5", "note": "None up to 923 K in rev-vdW-DF2, r²SCAN+rVV10, optB88-vdW and RPBE. In rev-vdW-DF2 at 200 to 400 °C a dose converts or removes nearly all of the main solid in the one layer within reach, so with a deeper reach it might go on. Near or below the simulated amounts of Cl* and Si*, DFT's layers rebuild the face or react, so their saturation is unsure, and a real face may go on reacting."}, {"member": "MoF5", "note": "None up to 923 K in RPBE. With shared crowding, none. Any metal from the precursor by itself grows at this compound face's rates, though it would soon cover the face, so such growth may be false. That rate is an upper bound, and the pressure can be several powers of ten off, so any etching, onset or end of growth there is unsure. Growth counts as self-limited at 525 to 650 °C in rev-vdW-DF2; 275 to 650 °C in r²SCAN+rVV10; 325 to 650 °C in optB88-vdW, though it's unlimited at a lower temperature. Only thresholds tell the two apart, so it may still rise in step with the dose. In rev-vdW-DF2 at 400 °C a dose converts or removes nearly all of the main solid in the one layer within reach, so with a deeper reach it might go on. Near or below the simulated amounts of F* and Si*, DFT's layers rebuild the face or react, so their saturation is unsure, and a real face may go on reacting.", "rev-vdW-DF2": 648.0, "r²SCAN+rVV10": 573.0, "optB88-vdW": 598.0}, {"member": "MoF6", "note": "None up to 923 K in RPBE. With shared crowding, 723 K. In rev-vdW-DF2 at 250 to 400 °C a dose converts or removes nearly all of the main solid in the one layer within reach, so with a deeper reach it might go on. Near or below the simulated amounts of F* and Si*, DFT's layers rebuild the face or react, so their saturation is unsure, and a real face may go on reacting.", "rev-vdW-DF2": 573.0, "r²SCAN+rVV10": 598.0, "optB88-vdW": 598.0}, {"member": "MoH2Cp2", "note": "None up to 923 K in rev-vdW-DF2, r²SCAN+rVV10, optB88-vdW and RPBE. The cycles already deposit from 923 K in rev-vdW-DF2 (solid SiC) and 873 K in optB88-vdW (solid SiC), and only the favouring of that solid keeps this from counting. How much of it would form wasn't calculated. Any metal from the precursor by itself grows at this compound face's rates, though it would soon cover the face, so such growth may be false. The precursor's carbon has no sink in the model's main runs, so any that stays shuts the face, and limits the growth by assumption. A lack of deposition by the precursor alone, or a window's upper end, is therefore no sign that it's stable. In the other limit, if its carbon can also become graphite with no barrier, which may be too easy, the precursor alone still stops up to 650 °C in rev-vdW-DF2. Other residues, or fragments that don't reach bare C, can still shut the face, so that is no sign of stability either. Near or below the simulated amounts of Si*, DFT's layers rebuild the face or react, so their saturation is unsure, and a real face may go on reacting."}, {"member": "MoI4", "note": "None up to 923 K in RPBE. With shared crowding, 823 K. At 325 °C rev-vdW-DF2 favours solid MoI2 after MoI4, by 0.13 eV an atom. The model keeps such atoms on top, for another dose to remove, so a real film may be less pure, or that solid. Any metal from the precursor by itself grows at this compound face's rates, though it would soon cover the face, so such growth may be false. MoI3 leaves as fast as its vapour pressure in the model allows at 425 °C in r²SCAN+rVV10. That rate is an upper bound, and the pressure can be several powers of ten off, so any etching, onset or end of growth there is unsure. In rev-vdW-DF2 MoI4's dose is over 10,000 times its vapour pressure at 50 to 75 °C, so it would probably just condense there. The model doesn't let it, so any growth there may be false. In rev-vdW-DF2 at 225 to 400 °C a dose converts or removes nearly all of the main solid in the one layer within reach, so with a deeper reach it might go on. Near or below the simulated amounts of Si*, DFT's layers rebuild the face or react, so their saturation is unsure, and a real face may go on reacting.", "rev-vdW-DF2": 548.0, "r²SCAN+rVV10": 523.0, "optB88-vdW": 598.0}, {"member": "MoO2Br2", "note": "None up to 923 K in rev-vdW-DF2, r²SCAN+rVV10, optB88-vdW and RPBE. The cycles already deposit from 848 K in rev-vdW-DF2 (solid SiO2) and 873 K in optB88-vdW (solid SiO2), and only the favouring of that solid keeps this from counting. How much of it would form wasn't calculated. SiO leaves as fast as its vapour pressure in the model allows at 550 to 650 °C in rev-vdW-DF2; 550 to 650 °C in optB88-vdW; 425 to 475 °C in RPBE. That rate is an upper bound, and the pressure can be several powers of ten off, so any etching, onset or end of growth there is unsure. Near or below the simulated amounts of O*, DFT's layers rebuild the face or react, so their saturation is unsure, and a real face may go on reacting."}, {"member": "MoO2Cl2", "note": "None up to 923 K in rev-vdW-DF2, r²SCAN+rVV10, optB88-vdW and RPBE. The cycles already deposit from 848 K in rev-vdW-DF2 (solid SiO2) and 873 K in optB88-vdW (solid SiO2), and only the favouring of that solid keeps this from counting. How much of it would form wasn't calculated. SiO leaves as fast as its vapour pressure in the model allows at 550 to 650 °C in rev-vdW-DF2; 550 to 650 °C in optB88-vdW; 425 to 475 °C in RPBE. That rate is an upper bound, and the pressure can be several powers of ten off, so any etching, onset or end of growth there is unsure. Near or below the simulated amounts of O*, DFT's layers rebuild the face or react, so their saturation is unsure, and a real face may go on reacting."}, {"member": "MoOCl4", "note": "None up to 923 K in rev-vdW-DF2, r²SCAN+rVV10, optB88-vdW and RPBE. The cycles already deposit from 848 K in rev-vdW-DF2 (solid SiO2) and 873 K in optB88-vdW (solid SiO2), and only the favouring of that solid keeps this from counting. How much of it would form wasn't calculated. SiO leaves as fast as its vapour pressure in the model allows at 550 to 650 °C in rev-vdW-DF2; 550 to 650 °C in optB88-vdW; 425 to 475 °C in RPBE. That rate is an upper bound, and the pressure can be several powers of ten off, so any etching, onset or end of growth there is unsure. Near or below the simulated amounts of Cl* and O*, DFT's layers rebuild the face or react, so their saturation is unsure, and a real face may go on reacting."}], "agreement": {"margin": 25.0, "all methods but RPBE": {"on_each_member's_sign": {"agree": 6, "disagree": 0}, "on_each_pair's_order": {"agree": 3, "disagree": 1, "too_close_to_tell": 11}}, "all methods": {"on_each_member's_sign": {"agree": 6, "disagree": 0}, "on_each_pair's_order": {"agree": 3, "disagree": 1, "too_close_to_tell": 11}}, "rev-vdW-DF2 against r²SCAN+rVV10": {"on_each_member's_sign": {"agree": 6, "disagree": 0}, "on_each_pair's_order": {"agree": 6, "disagree": 1, "too_close_to_tell": 8}, "mean_difference": -8.33, "mean_absolute_difference_as_percent_of_the_mean_size": 6.9, "mean_absolute_difference_in_changes_between_members_as_percent_of_their_mean_size": 77.3}, "optB88-vdW against r²SCAN+rVV10": {"on_each_member's_sign": {"agree": 6, "disagree": 0}, "on_each_pair's_order": {"agree": 4, "disagree": 0, "too_close_to_tell": 11}, "mean_difference": 4.17, "mean_absolute_difference_as_percent_of_the_mean_size": 4.8, "mean_absolute_difference_in_changes_between_members_as_percent_of_their_mean_size": 70.5}}}, {"quantity": "the lowest temperature at which the precursor by itself goes on depositing its metal, or a carbide, nitride, oxide or phosphide of it, in K", "methods_and_checks": ["Our own mean-field simulations of thermal ALD on one face of the film, every 25 °C from 50 to 650 °C, with rate constants from plane-wave DFT: rev-vdW-DF2's structures and vibrations, and each functional's single points. The model has only the film's own surface and buries free carbon only where a quantity says so, so it can miss the decomposition that ends a real window. It assumes that by-products never return, so that an uphill cycle can run, that a dose of Si or B limits itself, and that just one layer of a compound film can react in a cycle, and mixes freely. It also assumes that H and a co-reactant's own species don't crowd the precursor's, though in DFT's layers they do. Many windows rest on that, so a note gives rev-vdW-DF2's value with shared crowding where it differs. Each cycle has its own list of steps, whose choice can change a carbon-bearing precursor's growth hundreds of times, and decide whether there is any. A full layer can jam, since a step's products need their whole size in it, which can give a false lack of growth. Growth can be very sensitive to those sizes: making one residue 7% smaller cut one cycle's a hundredfold, and giving fragments that differ only in H their own sizes, in place of one, moved some onsets by over 200 K, in several functionals alike. Growth counts as the film's where it's near its composition, the precursor doesn't go on depositing with its residues, and no one foreign solid stays favoured, with over one atom a nm² of its foreign elements on the face, through all the doses (in unlimited growth, the precursor's) of the last cycle, or of most of the last ones where they swing. One usually is after some dose, so a real film may be impure. Growth doesn't count as self-limited where a longer dose of the precursor, or of a co-reactant with Al or Zn, was found to raise the deposit steeply, to several layers. All four functionals put every checked deposition from a halide, a carbonyl or RuO4 too far uphill, by about half of its enthalpy's mean size, so a lack of growth, or etching, may be false even where they agree. This model missed our pass mark against published processes (70% of each outcome right, and temperatures within 50 K, better than guessing their median and 75% in order). So did an earlier version, whose cases guided its changes. It ran at its own doses, on flat faces, and is fitted to no case, but wasn't built blind to any. Growth counted, self-limited or not, at any temperature that the paper tried, unless one foreign solid stayed favoured. The figures are rev-vdW-DF2's. Its new cases are too few for a pass. Of 6 processes that grew the metal, it grew it in 3, but all of those are just old cases with one more dose. In 6 that grew an oxide or a nitride, it grew no metal, but nothing else either. For 7 precursors, its temperatures of decomposition were a mean 219 K from the published ones (42% of the absolute temperature; +162 K with its sign), or 120 K (23%; +40 K) if their carbon can become graphite, against 85 K for guessing their median. Many of the published ones are only upper bounds, and one is disputed. On the old cases, which are no test of the changes, it grew the metal in 19 of the 24 that did (RPBE in 4, and rev-vdW-DF2 in 2 if every adsorbate crowds every other), and wrongly in 3 of the 11 that didn't. It was off by 78 K (16%; +58 K) in 18 lowest reported temperatures of growth, against 47 K for guessing, and by 267 K (50%; +255 K) in 8 of decomposition, or 126 K (24%; +37 K) with graphite, against 86 K. Temperatures outside 50 to 650 °C count as those ends, and without graphite 9 of the 15 precursors didn't decompose below 650 °C. Most of the processes that grew the metal burn the ligands of Ru, Rh or Ir, and none confirms the model's growth from a chloride, or of a silicide or an aluminide. The model also missed our pass mark on published processes for Co, Cu, Ni, Pt, W and four nitrides, with no silicide or aluminide among them. They were listed beforehand, but the model was then changed after runs on closely related cycles, and a few weren't calculated. In rev-vdW-DF2 it grew the metal in 13 of 15 that did (7 if every adsorbate crowds every other, and 4 in RPBE), though two of those were only a Cu precursor's own decomposition. The count stayed at 13 until more of nitrogen's steps were added, which made it 14, but that came after these results had been seen, so the gain is no test. It grew the metal in just 2 of 12 more that had been set aside as poorer tests. It grew a conducting nitride in 2 of 10 that did, and only from 450 °C. Of 28 that gave an oxide, another nitride or nothing, it wrongly grew the conductor in 11 (4 with that crowding), and nothing in 14. With O₂ or O₃ as the only co-reactant, all 12 processes of Co, Cu, Ni and W really gave oxides, but it gave the metal in 7. It was off by a mean 122 K (23% of the absolute temperature; +89 K with its sign) in 11 lowest reported temperatures of growth, most of all on the nitrides, against 79 K for guessing their median. In 11 temperatures of decomposition, many only bounds and none on Cu or Ni, it was off by 264 K (51%; +264 K), or 135 K (26%; +84 K) with graphite, against 66 K. Those figures count as 650 °C the 2 that didn't grow below that, and the 7 that didn't decompose (1 with graphite)."], "members": [{"member": "Mo((CH3)3CN)2(N(CH3)2)2", "note": "No temperature can be given in RPBE. With shared crowding, 573 K. Any metal from the precursor by itself grows at this compound face's rates, though it would soon cover the face, so such growth may be false. The precursor's carbon has no sink in the model's main runs, so any that stays shuts the face, and limits the growth by assumption. A lack of deposition by the precursor alone, or a window's upper end, is therefore no sign that it's stable. In the other limit, if its carbon can also become graphite with no barrier, which may be too easy, the precursor alone first goes on depositing at 500 °C in rev-vdW-DF2. Near or below the simulated amounts of N*, DFT's layers rebuild the face or react, so their saturation is unsure, and a real face may go on reacting.", "rev-vdW-DF2": 773.0, "r²SCAN+rVV10": 523.0, "optB88-vdW": 798.0}, {"member": "Mo(C6H6)2", "note": "No temperature can be given in rev-vdW-DF2, r²SCAN+rVV10 and RPBE. Any metal from the precursor by itself grows at this compound face's rates, though it would soon cover the face, so such growth may be false. The precursor's carbon has no sink in the model's main runs, so any that stays shuts the face, and limits the growth by assumption. A lack of deposition by the precursor alone, or a window's upper end, is therefore no sign that it's stable. In the other limit, if its carbon can also become graphite with no barrier, which may be too easy, the precursor alone still stops up to 650 °C in rev-vdW-DF2. Other residues, or fragments that don't reach bare C, can still shut the face, so that is no sign of stability either.", "optB88-vdW": 923.0}, {"member": "Mo(CO)6", "note": "No temperature can be given in rev-vdW-DF2, r²SCAN+rVV10, optB88-vdW and RPBE. The precursor's carbon has no sink in the model's main runs, so any that stays shuts the face, and limits the growth by assumption. A lack of deposition by the precursor alone, or a window's upper end, is therefore no sign that it's stable. In the other limit, if its carbon can also become graphite with no barrier, which may be too easy, the precursor alone still stops up to 650 °C in rev-vdW-DF2. Other residues, or fragments that don't reach bare C, can still shut the face, so that is no sign of stability either."}, {"member": "Mo(N(CH3)2)4", "note": "No temperature can be given in RPBE. Any metal from the precursor by itself grows at this compound face's rates, though it would soon cover the face, so such growth may be false. The precursor's carbon has no sink in the model's main runs, so any that stays shuts the face, and limits the growth by assumption. A lack of deposition by the precursor alone, or a window's upper end, is therefore no sign that it's stable.", "rev-vdW-DF2": 448.0, "r²SCAN+rVV10": 498.0, "optB88-vdW": 448.0}, {"member": "Mo(PF3)6", "note": "None up to 923 K in rev-vdW-DF2, r²SCAN+rVV10, optB88-vdW and RPBE."}, {"member": "MoBr4", "note": "None up to 923 K in r²SCAN+rVV10. Any metal from the precursor by itself grows at this compound face's rates, though it would soon cover the face, so such growth may be false. MoBr3 leaves as fast as its vapour pressure in the model allows at 400 °C in r²SCAN+rVV10. That rate is an upper bound, and the pressure can be several powers of ten off, so any etching, onset or end of growth there is unsure.", "rev-vdW-DF2": 798.0, "optB88-vdW": 848.0, "RPBE": 923.0}, {"member": "MoCl4", "note": "None up to 923 K in rev-vdW-DF2, r²SCAN+rVV10, optB88-vdW and RPBE. "}, {"member": "MoCl5", "note": "None up to 923 K in rev-vdW-DF2, r²SCAN+rVV10, optB88-vdW and RPBE. Near or below the simulated amounts of Cl*, DFT's layers rebuild the face or react, so their saturation is unsure, and a real face may go on reacting."}, {"member": "MoF5", "note": "None up to 923 K in RPBE. Perhaps lower in rev-vdW-DF2 and optB88-vdW. Any metal from the precursor by itself grows at this compound face's rates, though it would soon cover the face, so such growth may be false. That rate is an upper bound, and the pressure can be several powers of ten off, so any etching, onset or end of growth there is unsure. Near or below the simulated amounts of F*, DFT's layers rebuild the face or react, so their saturation is unsure, and a real face may go on reacting.", "rev-vdW-DF2": 323.0, "r²SCAN+rVV10": 398.0, "optB88-vdW": 323.0}, {"member": "MoF6", "note": "None up to 923 K in rev-vdW-DF2, r²SCAN+rVV10, optB88-vdW and RPBE. Near or below the simulated amounts of F*, DFT's layers rebuild the face or react, so their saturation is unsure, and a real face may go on reacting."}, {"member": "MoH2Cp2", "note": "No temperature can be given in rev-vdW-DF2, r²SCAN+rVV10 and RPBE. Any metal from the precursor by itself grows at this compound face's rates, though it would soon cover the face, so such growth may be false. The precursor's carbon has no sink in the model's main runs, so any that stays shuts the face, and limits the growth by assumption. A lack of deposition by the precursor alone, or a window's upper end, is therefore no sign that it's stable. In the other limit, if its carbon can also become graphite with no barrier, which may be too easy, the precursor alone still stops up to 650 °C in rev-vdW-DF2. Other residues, or fragments that don't reach bare C, can still shut the face, so that is no sign of stability either.", "optB88-vdW": 898.0}, {"member": "MoI4", "note": "Any metal from the precursor by itself grows at this compound face's rates, though it would soon cover the face, so such growth may be false. MoI3 leaves as fast as its vapour pressure in the model allows at 425 °C in r²SCAN+rVV10. That rate is an upper bound, and the pressure can be several powers of ten off, so any etching, onset or end of growth there is unsure. In rev-vdW-DF2 MoI4's dose is over 10,000 times its vapour pressure at 50 to 75 °C, so it would probably just condense there. The model doesn't let it, so any growth there may be false.", "rev-vdW-DF2": 573.0, "r²SCAN+rVV10": 598.0, "optB88-vdW": 598.0, "RPBE": 573.0}, {"member": "MoO2Br2", "note": "None up to 923 K in rev-vdW-DF2, r²SCAN+rVV10, optB88-vdW and RPBE. SiO leaves as fast as its vapour pressure in the model allows at 550 °C in rev-vdW-DF2; 450 °C in RPBE. That rate is an upper bound, and the pressure can be several powers of ten off, so any etching, onset or end of growth there is unsure. Near or below the simulated amounts of O*, DFT's layers rebuild the face or react, so their saturation is unsure, and a real face may go on reacting."}, {"member": "MoO2Cl2", "note": "None up to 923 K in rev-vdW-DF2, r²SCAN+rVV10, optB88-vdW and RPBE. SiO leaves as fast as its vapour pressure in the model allows at 550 °C in rev-vdW-DF2. That rate is an upper bound, and the pressure can be several powers of ten off, so any etching, onset or end of growth there is unsure. Near or below the simulated amounts of O*, DFT's layers rebuild the face or react, so their saturation is unsure, and a real face may go on reacting."}, {"member": "MoOCl4", "note": "None up to 923 K in rev-vdW-DF2, r²SCAN+rVV10, optB88-vdW and RPBE. Near or below the simulated amounts of Cl* and O*, DFT's layers rebuild the face or react, so their saturation is unsure, and a real face may go on reacting."}], "agreement": {"margin": 25.0, "all methods but RPBE": {"on_each_member's_sign": {"agree": 5, "disagree": 0}, "on_each_pair's_order": {"agree": 7, "disagree": 1, "too_close_to_tell": 2}}, "all methods": {"on_each_member's_sign": {"agree": 5, "disagree": 0}, "on_each_pair's_order": {"agree": 7, "disagree": 1, "too_close_to_tell": 2}}, "rev-vdW-DF2 against optB88-vdW": {"on_each_member's_sign": {"agree": 5, "disagree": 0}, "on_each_pair's_order": {"agree": 9, "disagree": 0, "too_close_to_tell": 1}, "mean_difference": -20.0, "mean_absolute_difference_as_percent_of_the_mean_size": 3.3, "mean_absolute_difference_in_changes_between_members_as_percent_of_their_mean_size": 8.9}, "r²SCAN+rVV10 against optB88-vdW": {"on_each_member's_sign": {"agree": 4, "disagree": 0}, "on_each_pair's_order": {"agree": 4, "disagree": 1, "too_close_to_tell": 1}, "mean_difference": -37.5, "mean_absolute_difference_as_percent_of_the_mean_size": 18.5, "mean_absolute_difference_in_changes_between_members_as_percent_of_their_mean_size": 69.8}, "RPBE against optB88-vdW": {"on_each_member's_sign": {"agree": 2, "disagree": 0}, "on_each_pair's_order": {"agree": 1, "disagree": 0}, "mean_difference": 25.0, "mean_absolute_difference_as_percent_of_the_mean_size": 6.9, "mean_absolute_difference_in_changes_between_members_as_percent_of_their_mean_size": 40.0}}}, {"quantity": "the lowest temperature at which one dose of the precursor by itself leaves a C atom a nm² in broken ligands, in K", "methods_and_checks": ["Our own mean-field simulations of thermal ALD on one face of the film, every 25 °C from 50 to 650 °C, with rate constants from plane-wave DFT: rev-vdW-DF2's structures and vibrations, and each functional's single points. The model has only the film's own surface and buries free carbon only where a quantity says so, so it can miss the decomposition that ends a real window. It assumes that by-products never return, so that an uphill cycle can run, that a dose of Si or B limits itself, and that just one layer of a compound film can react in a cycle, and mixes freely. It also assumes that H and a co-reactant's own species don't crowd the precursor's, though in DFT's layers they do. Many windows rest on that, so a note gives rev-vdW-DF2's value with shared crowding where it differs. Each cycle has its own list of steps, whose choice can change a carbon-bearing precursor's growth hundreds of times, and decide whether there is any. A full layer can jam, since a step's products need their whole size in it, which can give a false lack of growth. Growth can be very sensitive to those sizes: making one residue 7% smaller cut one cycle's a hundredfold, and giving fragments that differ only in H their own sizes, in place of one, moved some onsets by over 200 K, in several functionals alike. Growth counts as the film's where it's near its composition, the precursor doesn't go on depositing with its residues, and no one foreign solid stays favoured, with over one atom a nm² of its foreign elements on the face, through all the doses (in unlimited growth, the precursor's) of the last cycle, or of most of the last ones where they swing. One usually is after some dose, so a real film may be impure. Growth doesn't count as self-limited where a longer dose of the precursor, or of a co-reactant with Al or Zn, was found to raise the deposit steeply, to several layers. All four functionals put every checked deposition from a halide, a carbonyl or RuO4 too far uphill, by about half of its enthalpy's mean size, so a lack of growth, or etching, may be false even where they agree. This model missed our pass mark against published processes (70% of each outcome right, and temperatures within 50 K, better than guessing their median and 75% in order). So did an earlier version, whose cases guided its changes. It ran at its own doses, on flat faces, and is fitted to no case, but wasn't built blind to any. Growth counted, self-limited or not, at any temperature that the paper tried, unless one foreign solid stayed favoured. The figures are rev-vdW-DF2's. Its new cases are too few for a pass. Of 6 processes that grew the metal, it grew it in 3, but all of those are just old cases with one more dose. In 6 that grew an oxide or a nitride, it grew no metal, but nothing else either. For 7 precursors, its temperatures of decomposition were a mean 219 K from the published ones (42% of the absolute temperature; +162 K with its sign), or 120 K (23%; +40 K) if their carbon can become graphite, against 85 K for guessing their median. Many of the published ones are only upper bounds, and one is disputed. On the old cases, which are no test of the changes, it grew the metal in 19 of the 24 that did (RPBE in 4, and rev-vdW-DF2 in 2 if every adsorbate crowds every other), and wrongly in 3 of the 11 that didn't. It was off by 78 K (16%; +58 K) in 18 lowest reported temperatures of growth, against 47 K for guessing, and by 267 K (50%; +255 K) in 8 of decomposition, or 126 K (24%; +37 K) with graphite, against 86 K. Temperatures outside 50 to 650 °C count as those ends, and without graphite 9 of the 15 precursors didn't decompose below 650 °C. Most of the processes that grew the metal burn the ligands of Ru, Rh or Ir, and none confirms the model's growth from a chloride, or of a silicide or an aluminide. The model also missed our pass mark on published processes for Co, Cu, Ni, Pt, W and four nitrides, with no silicide or aluminide among them. They were listed beforehand, but the model was then changed after runs on closely related cycles, and a few weren't calculated. In rev-vdW-DF2 it grew the metal in 13 of 15 that did (7 if every adsorbate crowds every other, and 4 in RPBE), though two of those were only a Cu precursor's own decomposition. The count stayed at 13 until more of nitrogen's steps were added, which made it 14, but that came after these results had been seen, so the gain is no test. It grew the metal in just 2 of 12 more that had been set aside as poorer tests. It grew a conducting nitride in 2 of 10 that did, and only from 450 °C. Of 28 that gave an oxide, another nitride or nothing, it wrongly grew the conductor in 11 (4 with that crowding), and nothing in 14. With O₂ or O₃ as the only co-reactant, all 12 processes of Co, Cu, Ni and W really gave oxides, but it gave the metal in 7. It was off by a mean 122 K (23% of the absolute temperature; +89 K with its sign) in 11 lowest reported temperatures of growth, most of all on the nitrides, against 79 K for guessing their median. In 11 temperatures of decomposition, many only bounds and none on Cu or Ni, it was off by 264 K (51%; +264 K), or 135 K (26%; +84 K) with graphite, against 66 K. Those figures count as 650 °C the 2 that didn't grow below that, and the 7 that didn't decompose (1 with graphite)."], "members": [{"member": "Mo((CH3)3CN)2(N(CH3)2)2", "note": "None up to 923 K in rev-vdW-DF2, r²SCAN+rVV10, optB88-vdW and RPBE. Any metal from the precursor by itself grows at this compound face's rates, though it would soon cover the face, so such growth may be false. The precursor's carbon has no sink in the model's main runs, so any that stays shuts the face, and limits the growth by assumption. A lack of deposition by the precursor alone, or a window's upper end, is therefore no sign that it's stable. In the other limit, if its carbon can also become graphite with no barrier, which may be too easy, the precursor alone first goes on depositing at 500 °C in rev-vdW-DF2. Near or below the simulated amounts of N*, DFT's layers rebuild the face or react, so their saturation is unsure, and a real face may go on reacting."}, {"member": "Mo(C6H6)2", "note": "None up to 923 K in RPBE. Perhaps lower in rev-vdW-DF2, r²SCAN+rVV10 and optB88-vdW. Any metal from the precursor by itself grows at this compound face's rates, though it would soon cover the face, so such growth may be false. The precursor's carbon has no sink in the model's main runs, so any that stays shuts the face, and limits the growth by assumption. A lack of deposition by the precursor alone, or a window's upper end, is therefore no sign that it's stable. In the other limit, if its carbon can also become graphite with no barrier, which may be too easy, the precursor alone still stops up to 650 °C in rev-vdW-DF2. Other residues, or fragments that don't reach bare C, can still shut the face, so that is no sign of stability either.", "rev-vdW-DF2": 323.0, "r²SCAN+rVV10": 323.0, "optB88-vdW": 323.0}, {"member": "Mo(CO)6", "note": "None up to 923 K in rev-vdW-DF2, r²SCAN+rVV10, optB88-vdW and RPBE. The precursor's carbon has no sink in the model's main runs, so any that stays shuts the face, and limits the growth by assumption. A lack of deposition by the precursor alone, or a window's upper end, is therefore no sign that it's stable. In the other limit, if its carbon can also become graphite with no barrier, which may be too easy, the precursor alone still stops up to 650 °C in rev-vdW-DF2. Other residues, or fragments that don't reach bare C, can still shut the face, so that is no sign of stability either."}, {"member": "Mo(N(CH3)2)4", "note": "None up to 923 K in RPBE. Perhaps lower in rev-vdW-DF2, r²SCAN+rVV10 and optB88-vdW. With shared crowding, none. Any metal from the precursor by itself grows at this compound face's rates, though it would soon cover the face, so such growth may be false. The precursor's carbon has no sink in the model's main runs, so any that stays shuts the face, and limits the growth by assumption. A lack of deposition by the precursor alone, or a window's upper end, is therefore no sign that it's stable.", "rev-vdW-DF2": 323.0, "r²SCAN+rVV10": 323.0, "optB88-vdW": 323.0}, {"member": "MoH2Cp2", "note": "None up to 923 K in RPBE. Perhaps lower in rev-vdW-DF2, r²SCAN+rVV10 and optB88-vdW. With shared crowding, 673 K. Any metal from the precursor by itself grows at this compound face's rates, though it would soon cover the face, so such growth may be false. The precursor's carbon has no sink in the model's main runs, so any that stays shuts the face, and limits the growth by assumption. A lack of deposition by the precursor alone, or a window's upper end, is therefore no sign that it's stable. In the other limit, if its carbon can also become graphite with no barrier, which may be too easy, the precursor alone still stops up to 650 °C in rev-vdW-DF2. Other residues, or fragments that don't reach bare C, can still shut the face, so that is no sign of stability either.", "rev-vdW-DF2": 323.0, "r²SCAN+rVV10": 323.0, "optB88-vdW": 323.0}], "agreement": {"margin": 25.0, "all methods": {"on_each_member's_sign": {"agree": 3, "disagree": 0}, "on_each_pair's_order": {"agree": 0, "disagree": 0, "too_close_to_tell": 3}}, "r²SCAN+rVV10 against rev-vdW-DF2": {"on_each_member's_sign": {"agree": 3, "disagree": 0}, "on_each_pair's_order": {"agree": 0, "disagree": 0, "too_close_to_tell": 3}, "mean_difference": 0.0, "mean_absolute_difference_as_percent_of_the_mean_size": 0.0, "mean_absolute_difference_in_changes_between_members_as_percent_of_their_mean_size": null}, "optB88-vdW against rev-vdW-DF2": {"on_each_member's_sign": {"agree": 3, "disagree": 0}, "on_each_pair's_order": {"agree": 0, "disagree": 0, "too_close_to_tell": 3}, "mean_difference": 0.0, "mean_absolute_difference_as_percent_of_the_mean_size": 0.0, "mean_absolute_difference_in_changes_between_members_as_percent_of_their_mean_size": null}}}, {"quantity": "the lowest temperature at which the precursor by itself goes on depositing if its carbon can also become graphite with no barrier, in K", "methods_and_checks": ["Our own mean-field simulations of thermal ALD on one face of the film, every 25 °C from 50 to 650 °C, with rate constants from plane-wave DFT: rev-vdW-DF2's structures and vibrations, and each functional's single points. The model has only the film's own surface and buries free carbon only where a quantity says so, so it can miss the decomposition that ends a real window. It assumes that by-products never return, so that an uphill cycle can run, that a dose of Si or B limits itself, and that just one layer of a compound film can react in a cycle, and mixes freely. It also assumes that H and a co-reactant's own species don't crowd the precursor's, though in DFT's layers they do. Many windows rest on that, so a note gives rev-vdW-DF2's value with shared crowding where it differs. Each cycle has its own list of steps, whose choice can change a carbon-bearing precursor's growth hundreds of times, and decide whether there is any. A full layer can jam, since a step's products need their whole size in it, which can give a false lack of growth. Growth can be very sensitive to those sizes: making one residue 7% smaller cut one cycle's a hundredfold, and giving fragments that differ only in H their own sizes, in place of one, moved some onsets by over 200 K, in several functionals alike. Growth counts as the film's where it's near its composition, the precursor doesn't go on depositing with its residues, and no one foreign solid stays favoured, with over one atom a nm² of its foreign elements on the face, through all the doses (in unlimited growth, the precursor's) of the last cycle, or of most of the last ones where they swing. One usually is after some dose, so a real film may be impure. Growth doesn't count as self-limited where a longer dose of the precursor, or of a co-reactant with Al or Zn, was found to raise the deposit steeply, to several layers. All four functionals put every checked deposition from a halide, a carbonyl or RuO4 too far uphill, by about half of its enthalpy's mean size, so a lack of growth, or etching, may be false even where they agree. This model missed our pass mark against published processes (70% of each outcome right, and temperatures within 50 K, better than guessing their median and 75% in order). So did an earlier version, whose cases guided its changes. It ran at its own doses, on flat faces, and is fitted to no case, but wasn't built blind to any. Growth counted, self-limited or not, at any temperature that the paper tried, unless one foreign solid stayed favoured. The figures are rev-vdW-DF2's. Its new cases are too few for a pass. Of 6 processes that grew the metal, it grew it in 3, but all of those are just old cases with one more dose. In 6 that grew an oxide or a nitride, it grew no metal, but nothing else either. For 7 precursors, its temperatures of decomposition were a mean 219 K from the published ones (42% of the absolute temperature; +162 K with its sign), or 120 K (23%; +40 K) if their carbon can become graphite, against 85 K for guessing their median. Many of the published ones are only upper bounds, and one is disputed. On the old cases, which are no test of the changes, it grew the metal in 19 of the 24 that did (RPBE in 4, and rev-vdW-DF2 in 2 if every adsorbate crowds every other), and wrongly in 3 of the 11 that didn't. It was off by 78 K (16%; +58 K) in 18 lowest reported temperatures of growth, against 47 K for guessing, and by 267 K (50%; +255 K) in 8 of decomposition, or 126 K (24%; +37 K) with graphite, against 86 K. Temperatures outside 50 to 650 °C count as those ends, and without graphite 9 of the 15 precursors didn't decompose below 650 °C. Most of the processes that grew the metal burn the ligands of Ru, Rh or Ir, and none confirms the model's growth from a chloride, or of a silicide or an aluminide. The model also missed our pass mark on published processes for Co, Cu, Ni, Pt, W and four nitrides, with no silicide or aluminide among them. They were listed beforehand, but the model was then changed after runs on closely related cycles, and a few weren't calculated. In rev-vdW-DF2 it grew the metal in 13 of 15 that did (7 if every adsorbate crowds every other, and 4 in RPBE), though two of those were only a Cu precursor's own decomposition. The count stayed at 13 until more of nitrogen's steps were added, which made it 14, but that came after these results had been seen, so the gain is no test. It grew the metal in just 2 of 12 more that had been set aside as poorer tests. It grew a conducting nitride in 2 of 10 that did, and only from 450 °C. Of 28 that gave an oxide, another nitride or nothing, it wrongly grew the conductor in 11 (4 with that crowding), and nothing in 14. With O₂ or O₃ as the only co-reactant, all 12 processes of Co, Cu, Ni and W really gave oxides, but it gave the metal in 7. It was off by a mean 122 K (23% of the absolute temperature; +89 K with its sign) in 11 lowest reported temperatures of growth, most of all on the nitrides, against 79 K for guessing their median. In 11 temperatures of decomposition, many only bounds and none on Cu or Ni, it was off by 264 K (51%; +264 K), or 135 K (26%; +84 K) with graphite, against 66 K. Those figures count as 650 °C the 2 that didn't grow below that, and the 7 that didn't decompose (1 with graphite)."], "members": [{"member": "Mo((CH3)3CN)2(N(CH3)2)2", "note": "No temperature can be given in RPBE. With shared crowding, 573 K. Any metal from the precursor by itself grows at this compound face's rates, though it would soon cover the face, so such growth may be false. The precursor's carbon has no sink in the model's main runs, so any that stays shuts the face, and limits the growth by assumption. A lack of deposition by the precursor alone, or a window's upper end, is therefore no sign that it's stable. In the other limit, if its carbon can also become graphite with no barrier, which may be too easy, the precursor alone first goes on depositing at 500 °C in rev-vdW-DF2. Near or below the simulated amounts of N*, DFT's layers rebuild the face or react, so their saturation is unsure, and a real face may go on reacting.", "rev-vdW-DF2": 773.0, "r²SCAN+rVV10": 523.0, "optB88-vdW": 798.0}, {"member": "Mo(C6H6)2", "note": "No temperature can be given in rev-vdW-DF2, r²SCAN+rVV10 and RPBE. With shared crowding, 923 K. Any metal from the precursor by itself grows at this compound face's rates, though it would soon cover the face, so such growth may be false. The precursor's carbon has no sink in the model's main runs, so any that stays shuts the face, and limits the growth by assumption. A lack of deposition by the precursor alone, or a window's upper end, is therefore no sign that it's stable. In the other limit, if its carbon can also become graphite with no barrier, which may be too easy, the precursor alone still stops up to 650 °C in rev-vdW-DF2. Other residues, or fragments that don't reach bare C, can still shut the face, so that is no sign of stability either.", "optB88-vdW": 923.0}, {"member": "Mo(CO)6", "note": "No temperature can be given in rev-vdW-DF2, r²SCAN+rVV10, optB88-vdW and RPBE. The precursor's carbon has no sink in the model's main runs, so any that stays shuts the face, and limits the growth by assumption. A lack of deposition by the precursor alone, or a window's upper end, is therefore no sign that it's stable. In the other limit, if its carbon can also become graphite with no barrier, which may be too easy, the precursor alone still stops up to 650 °C in rev-vdW-DF2. Other residues, or fragments that don't reach bare C, can still shut the face, so that is no sign of stability either."}, {"member": "Mo(N(CH3)2)4", "note": "No temperature can be given in RPBE. Any metal from the precursor by itself grows at this compound face's rates, though it would soon cover the face, so such growth may be false. The precursor's carbon has no sink in the model's main runs, so any that stays shuts the face, and limits the growth by assumption. A lack of deposition by the precursor alone, or a window's upper end, is therefore no sign that it's stable.", "rev-vdW-DF2": 448.0, "r²SCAN+rVV10": 498.0, "optB88-vdW": 448.0}, {"member": "MoH2Cp2", "note": "No temperature can be given in rev-vdW-DF2, r²SCAN+rVV10, optB88-vdW and RPBE. Any metal from the precursor by itself grows at this compound face's rates, though it would soon cover the face, so such growth may be false. The precursor's carbon has no sink in the model's main runs, so any that stays shuts the face, and limits the growth by assumption. A lack of deposition by the precursor alone, or a window's upper end, is therefore no sign that it's stable. In the other limit, if its carbon can also become graphite with no barrier, which may be too easy, the precursor alone still stops up to 650 °C in rev-vdW-DF2. Other residues, or fragments that don't reach bare C, can still shut the face, so that is no sign of stability either."}], "agreement": {"margin": 25.0, "all methods": {"on_each_member's_sign": {"agree": 2, "disagree": 0}, "on_each_pair's_order": {"agree": 0, "disagree": 0, "too_close_to_tell": 1}}, "rev-vdW-DF2 against optB88-vdW": {"on_each_member's_sign": {"agree": 2, "disagree": 0}, "on_each_pair's_order": {"agree": 1, "disagree": 0}, "mean_difference": -12.5, "mean_absolute_difference_as_percent_of_the_mean_size": 2.0, "mean_absolute_difference_in_changes_between_members_as_percent_of_their_mean_size": 7.1}, "r²SCAN+rVV10 against optB88-vdW": {"on_each_member's_sign": {"agree": 2, "disagree": 0}, "on_each_pair's_order": {"agree": 0, "disagree": 0, "too_close_to_tell": 1}, "mean_difference": -112.0, "mean_absolute_difference_as_percent_of_the_mean_size": 26.1, "mean_absolute_difference_in_changes_between_members_as_percent_of_their_mean_size": 92.9}}}, {"quantity": "the width of the film's window of self-limited growth up to 400 °C, in K (25 for each temperature in it)", "methods_and_checks": ["Our own mean-field simulations of thermal ALD on one face of the film, every 25 °C from 50 to 650 °C, with rate constants from plane-wave DFT: rev-vdW-DF2's structures and vibrations, and each functional's single points. The model has only the film's own surface and buries free carbon only where a quantity says so, so it can miss the decomposition that ends a real window. It assumes that by-products never return, so that an uphill cycle can run, that a dose of Si or B limits itself, and that just one layer of a compound film can react in a cycle, and mixes freely. It also assumes that H and a co-reactant's own species don't crowd the precursor's, though in DFT's layers they do. Many windows rest on that, so a note gives rev-vdW-DF2's value with shared crowding where it differs. Each cycle has its own list of steps, whose choice can change a carbon-bearing precursor's growth hundreds of times, and decide whether there is any. A full layer can jam, since a step's products need their whole size in it, which can give a false lack of growth. Growth can be very sensitive to those sizes: making one residue 7% smaller cut one cycle's a hundredfold, and giving fragments that differ only in H their own sizes, in place of one, moved some onsets by over 200 K, in several functionals alike. Growth counts as the film's where it's near its composition, the precursor doesn't go on depositing with its residues, and no one foreign solid stays favoured, with over one atom a nm² of its foreign elements on the face, through all the doses (in unlimited growth, the precursor's) of the last cycle, or of most of the last ones where they swing. One usually is after some dose, so a real film may be impure. Growth doesn't count as self-limited where a longer dose of the precursor, or of a co-reactant with Al or Zn, was found to raise the deposit steeply, to several layers. All four functionals put every checked deposition from a halide, a carbonyl or RuO4 too far uphill, by about half of its enthalpy's mean size, so a lack of growth, or etching, may be false even where they agree. This model missed our pass mark against published processes (70% of each outcome right, and temperatures within 50 K, better than guessing their median and 75% in order). So did an earlier version, whose cases guided its changes. It ran at its own doses, on flat faces, and is fitted to no case, but wasn't built blind to any. Growth counted, self-limited or not, at any temperature that the paper tried, unless one foreign solid stayed favoured. The figures are rev-vdW-DF2's. Its new cases are too few for a pass. Of 6 processes that grew the metal, it grew it in 3, but all of those are just old cases with one more dose. In 6 that grew an oxide or a nitride, it grew no metal, but nothing else either. For 7 precursors, its temperatures of decomposition were a mean 219 K from the published ones (42% of the absolute temperature; +162 K with its sign), or 120 K (23%; +40 K) if their carbon can become graphite, against 85 K for guessing their median. Many of the published ones are only upper bounds, and one is disputed. On the old cases, which are no test of the changes, it grew the metal in 19 of the 24 that did (RPBE in 4, and rev-vdW-DF2 in 2 if every adsorbate crowds every other), and wrongly in 3 of the 11 that didn't. It was off by 78 K (16%; +58 K) in 18 lowest reported temperatures of growth, against 47 K for guessing, and by 267 K (50%; +255 K) in 8 of decomposition, or 126 K (24%; +37 K) with graphite, against 86 K. Temperatures outside 50 to 650 °C count as those ends, and without graphite 9 of the 15 precursors didn't decompose below 650 °C. Most of the processes that grew the metal burn the ligands of Ru, Rh or Ir, and none confirms the model's growth from a chloride, or of a silicide or an aluminide. The model also missed our pass mark on published processes for Co, Cu, Ni, Pt, W and four nitrides, with no silicide or aluminide among them. They were listed beforehand, but the model was then changed after runs on closely related cycles, and a few weren't calculated. In rev-vdW-DF2 it grew the metal in 13 of 15 that did (7 if every adsorbate crowds every other, and 4 in RPBE), though two of those were only a Cu precursor's own decomposition. The count stayed at 13 until more of nitrogen's steps were added, which made it 14, but that came after these results had been seen, so the gain is no test. It grew the metal in just 2 of 12 more that had been set aside as poorer tests. It grew a conducting nitride in 2 of 10 that did, and only from 450 °C. Of 28 that gave an oxide, another nitride or nothing, it wrongly grew the conductor in 11 (4 with that crowding), and nothing in 14. With O₂ or O₃ as the only co-reactant, all 12 processes of Co, Cu, Ni and W really gave oxides, but it gave the metal in 7. It was off by a mean 122 K (23% of the absolute temperature; +89 K with its sign) in 11 lowest reported temperatures of growth, most of all on the nitrides, against 79 K for guessing their median. In 11 temperatures of decomposition, many only bounds and none on Cu or Ni, it was off by 264 K (51%; +264 K), or 135 K (26%; +84 K) with graphite, against 66 K. Those figures count as 650 °C the 2 that didn't grow below that, and the 7 that didn't decompose (1 with graphite)."], "members": [{"member": "Mo((CH3)3CN)2(N(CH3)2)2", "note": "Any metal from the precursor by itself grows at this compound face's rates, though it would soon cover the face, so such growth may be false. The precursor's carbon has no sink in the model's main runs, so any that stays shuts the face, and limits the growth by assumption. A lack of deposition by the precursor alone, or a window's upper end, is therefore no sign that it's stable. In the other limit, if its carbon can also become graphite with no barrier, which may be too easy, the precursor alone first goes on depositing at 500 °C in rev-vdW-DF2. Near or below the simulated amounts of N* and Si*, DFT's layers rebuild the face or react, so their saturation is unsure, and a real face may go on reacting.", "rev-vdW-DF2": 0.0, "r²SCAN+rVV10": 0.0, "optB88-vdW": 0.0, "RPBE": 0.0}, {"member": "Mo(C6H6)2", "note": "With shared crowding, 0 K. At 400 °C rev-vdW-DF2 favours solid C after Mo(C6H6)2, by 0.57 eV an atom. The model keeps such atoms on top, for another dose to remove, so a real film may be less pure, or that solid. Any metal from the precursor by itself grows at this compound face's rates, though it would soon cover the face, so such growth may be false. The precursor's carbon has no sink in the model's main runs, so any that stays shuts the face, and limits the growth by assumption. A lack of deposition by the precursor alone, or a window's upper end, is therefore no sign that it's stable. In the other limit, if its carbon can also become graphite with no barrier, which may be too easy, the precursor alone still stops up to 650 °C in rev-vdW-DF2. Other residues, or fragments that don't reach bare C, can still shut the face, so that is no sign of stability either. Near or below the simulated amounts of Si*, DFT's layers rebuild the face or react, so their saturation is unsure, and a real face may go on reacting.", "rev-vdW-DF2": 50.0, "r²SCAN+rVV10": 0.0, "optB88-vdW": 50.0, "RPBE": 0.0}, {"member": "Mo(CO)6", "note": "The precursor's carbon has no sink in the model's main runs, so any that stays shuts the face, and limits the growth by assumption. A lack of deposition by the precursor alone, or a window's upper end, is therefore no sign that it's stable. In the other limit, if its carbon can also become graphite with no barrier, which may be too easy, the precursor alone still stops up to 650 °C in rev-vdW-DF2. Other residues, or fragments that don't reach bare C, can still shut the face, so that is no sign of stability either. Near or below the simulated amounts of Si*, DFT's layers rebuild the face or react, so their saturation is unsure, and a real face may go on reacting.", "rev-vdW-DF2": 0.0, "r²SCAN+rVV10": 0.0, "optB88-vdW": 0.0, "RPBE": 0.0}, {"member": "Mo(N(CH3)2)4", "note": "Any metal from the precursor by itself grows at this compound face's rates, though it would soon cover the face, so such growth may be false. The precursor's carbon has no sink in the model's main runs, so any that stays shuts the face, and limits the growth by assumption. A lack of deposition by the precursor alone, or a window's upper end, is therefore no sign that it's stable.", "rev-vdW-DF2": 0.0, "r²SCAN+rVV10": 25.0, "optB88-vdW": 0.0, "RPBE": 0.0}, {"member": "Mo(PF3)6", "note": "Near or below the simulated amounts of Si*, DFT's layers rebuild the face or react, so their saturation is unsure, and a real face may go on reacting.", "rev-vdW-DF2": 0.0, "r²SCAN+rVV10": 0.0, "optB88-vdW": 0.0, "RPBE": 0.0}, {"member": "MoBr4", "note": "With shared crowding, 0 K. At 350 °C rev-vdW-DF2 favours solid MoBr2 after MoBr4, by 0.09 eV an atom. The model keeps such atoms on top, for another dose to remove, so a real film may be less pure, or that solid. Any metal from the precursor by itself grows at this compound face's rates, though it would soon cover the face, so such growth may be false. MoBr3 leaves as fast as its vapour pressure in the model allows at 400 °C in r²SCAN+rVV10. That rate is an upper bound, and the pressure can be several powers of ten off, so any etching, onset or end of growth there is unsure. In rev-vdW-DF2 at 300 to 400 °C a dose converts or removes nearly all of the main solid in the one layer within reach, so with a deeper reach it might go on. Near or below the simulated amounts of Si*, DFT's layers rebuild the face or react, so their saturation is unsure, and a real face may go on reacting.", "RPBE": 0.0}, {"member": "MoCl4", "note": "With shared crowding, 0 K. At 375 °C rev-vdW-DF2 favours solid MoCl2 after MoCl4, by 0.07 eV an atom. The model keeps such atoms on top, for another dose to remove, so a real film may be less pure, or that solid. In rev-vdW-DF2 at 300 to 400 °C a dose converts or removes nearly all of the main solid in the one layer within reach, so with a deeper reach it might go on. Near or below the simulated amounts of Si*, DFT's layers rebuild the face or react, so their saturation is unsure, and a real face may go on reacting.", "r²SCAN+rVV10": 50.0, "RPBE": 0.0}, {"member": "MoCl5", "note": "In rev-vdW-DF2 at 200 to 400 °C a dose converts or removes nearly all of the main solid in the one layer within reach, so with a deeper reach it might go on. Near or below the simulated amounts of Cl* and Si*, DFT's layers rebuild the face or react, so their saturation is unsure, and a real face may go on reacting.", "rev-vdW-DF2": 0.0, "r²SCAN+rVV10": 0.0, "optB88-vdW": 0.0, "RPBE": 0.0}, {"member": "MoF5", "note": "Any metal from the precursor by itself grows at this compound face's rates, though it would soon cover the face, so such growth may be false. That rate is an upper bound, and the pressure can be several powers of ten off, so any etching, onset or end of growth there is unsure. Growth counts as self-limited at 525 to 650 °C in rev-vdW-DF2; 275 to 650 °C in r²SCAN+rVV10; 325 to 650 °C in optB88-vdW, though it's unlimited at a lower temperature. Only thresholds tell the two apart, so it may still rise in step with the dose. In rev-vdW-DF2 at 400 °C a dose converts or removes nearly all of the main solid in the one layer within reach, so with a deeper reach it might go on. Near or below the simulated amounts of F* and Si*, DFT's layers rebuild the face or react, so their saturation is unsure, and a real face may go on reacting.", "rev-vdW-DF2": 0.0, "RPBE": 0.0}, {"member": "MoF6", "note": "With shared crowding, 0 K. In rev-vdW-DF2 at 250 to 400 °C a dose converts or removes nearly all of the main solid in the one layer within reach, so with a deeper reach it might go on. Near or below the simulated amounts of F* and Si*, DFT's layers rebuild the face or react, so their saturation is unsure, and a real face may go on reacting.", "RPBE": 0.0}, {"member": "MoH2Cp2", "note": "Any metal from the precursor by itself grows at this compound face's rates, though it would soon cover the face, so such growth may be false. The precursor's carbon has no sink in the model's main runs, so any that stays shuts the face, and limits the growth by assumption. A lack of deposition by the precursor alone, or a window's upper end, is therefore no sign that it's stable. In the other limit, if its carbon can also become graphite with no barrier, which may be too easy, the precursor alone still stops up to 650 °C in rev-vdW-DF2. Other residues, or fragments that don't reach bare C, can still shut the face, so that is no sign of stability either. Near or below the simulated amounts of Si*, DFT's layers rebuild the face or react, so their saturation is unsure, and a real face may go on reacting.", "rev-vdW-DF2": 0.0, "r²SCAN+rVV10": 0.0, "optB88-vdW": 0.0, "RPBE": 0.0}, {"member": "MoI4", "note": "With shared crowding, 0 K. At 325 °C rev-vdW-DF2 favours solid MoI2 after MoI4, by 0.13 eV an atom. The model keeps such atoms on top, for another dose to remove, so a real film may be less pure, or that solid. Any metal from the precursor by itself grows at this compound face's rates, though it would soon cover the face, so such growth may be false. MoI3 leaves as fast as its vapour pressure in the model allows at 425 °C in r²SCAN+rVV10. That rate is an upper bound, and the pressure can be several powers of ten off, so any etching, onset or end of growth there is unsure. In rev-vdW-DF2 MoI4's dose is over 10,000 times its vapour pressure at 50 to 75 °C, so it would probably just condense there. The model doesn't let it, so any growth there may be false. In rev-vdW-DF2 at 225 to 400 °C a dose converts or removes nearly all of the main solid in the one layer within reach, so with a deeper reach it might go on. Near or below the simulated amounts of Si*, DFT's layers rebuild the face or react, so their saturation is unsure, and a real face may go on reacting.", "RPBE": 0.0}, {"member": "MoO2Br2", "note": "SiO leaves as fast as its vapour pressure in the model allows at 550 to 650 °C in rev-vdW-DF2; 550 to 650 °C in optB88-vdW; 425 to 475 °C in RPBE. That rate is an upper bound, and the pressure can be several powers of ten off, so any etching, onset or end of growth there is unsure. Near or below the simulated amounts of O*, DFT's layers rebuild the face or react, so their saturation is unsure, and a real face may go on reacting.", "rev-vdW-DF2": 0.0, "r²SCAN+rVV10": 0.0, "optB88-vdW": 0.0, "RPBE": 0.0}, {"member": "MoO2Cl2", "note": "SiO leaves as fast as its vapour pressure in the model allows at 550 to 650 °C in rev-vdW-DF2; 550 to 650 °C in optB88-vdW; 425 to 475 °C in RPBE. That rate is an upper bound, and the pressure can be several powers of ten off, so any etching, onset or end of growth there is unsure. Near or below the simulated amounts of O*, DFT's layers rebuild the face or react, so their saturation is unsure, and a real face may go on reacting.", "rev-vdW-DF2": 0.0, "r²SCAN+rVV10": 0.0, "optB88-vdW": 0.0, "RPBE": 0.0}, {"member": "MoOCl4", "note": "SiO leaves as fast as its vapour pressure in the model allows at 550 to 650 °C in rev-vdW-DF2; 550 to 650 °C in optB88-vdW; 425 to 475 °C in RPBE. That rate is an upper bound, and the pressure can be several powers of ten off, so any etching, onset or end of growth there is unsure. Near or below the simulated amounts of Cl* and O*, DFT's layers rebuild the face or react, so their saturation is unsure, and a real face may go on reacting.", "rev-vdW-DF2": 0.0, "r²SCAN+rVV10": 0.0, "optB88-vdW": 0.0, "RPBE": 0.0}]}]}